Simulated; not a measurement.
{"series": "A film of wurtzite Al₀.₆₇Sc₀.₃₃N (0001), 8 cation planes thick, at the polar bulk's lattice, between Si-ended CoSi₂(111) electrodes, polarised upwards, with one N moved from the film's outermost layer into the electrode", "what_changes": "the defect's depth, from the bottom", "about": "These values are gathered from the members' own records, and the series may have further members that aren't given here. A pair of members is compared in the methods that have both. The methods disagree on it if two put it in opposite orders, each by more than any stated margin, and it's otherwise too close to tell if one is within that margin. Signs are counted likewise. A percentage is null where the mean size is within the margin. Agreement between methods doesn't show that they're right.", "quantities": [{"quantity": "the energy to make the defect, in eV", "methods_and_checks": ["Each is a shorted, periodic stack at 0 K, relaxed in r²SCAN+rVV10 in VASP from one domain, with interfaces that the learned potential PET-MAD proposed. The other methods are single points on that structure. The electrodes are strained onto the film, by amounts and in cells that can differ between members. An alloy is one ordered arrangement. A stack with an electrode of pure Fe, Co or Ni has collinear spin, and any other has no spin, even if it's magnetic. A defect can trade electrons with the electrodes, and a charged one is then a sheet of charge, which can cost more than a dilute one would. These energies have no measured values to be checked against. Faces of nearly the same energy can have very different barriers, and the search can miss a lower one. Between HfO₂, Hf₀.₅Zr₀.₅O₂ and ZrO₂ on one electrode, beyond the usual shift between those films, 30% of the barriers differed by over 0.25 eV (14% of their mean), and the worst by 2.5 eV, which can reverse the change on switching. So such a difference may come from the face that was found, and not from the film or electrode."], "members": [{"member": "at the bottom face", "note": "There is one in 83 Å², and the emptied site is -0.5 Å above the bottom cation plane and the atom is -3.6 Å above the bottom cation plane. It has doubts on a distorted electrode.", "r²SCAN+rVV10": 3.09, "PBEsol": 2.64, "LDA": 2.73, "RPBE": 2.55}, {"member": "at the top face", "note": "There is one in 83 Å², and the emptied site is 17.0 Å above the bottom cation plane and the atom is 22.4 Å above the bottom cation plane. It has doubts on a distorted electrode.", "r²SCAN+rVV10": 4.63, "PBEsol": 4.0, "LDA": 4.17, "RPBE": 3.7}], "agreement": {"margin": 0.05, "all methods": {"on_each_member's_sign": {"agree": 2, "disagree": 0}, "on_each_pair's_order": {"agree": 1, "disagree": 0}}, "PBEsol against r²SCAN+rVV10": {"on_each_member's_sign": {"agree": 2, "disagree": 0}, "on_each_pair's_order": {"agree": 1, "disagree": 0}, "mean_difference": -0.54, "mean_absolute_difference_as_percent_of_the_mean_size": 14.0, "mean_absolute_difference_in_changes_between_members_as_percent_of_their_mean_size": 11.7}, "LDA against r²SCAN+rVV10": {"on_each_member's_sign": {"agree": 2, "disagree": 0}, "on_each_pair's_order": {"agree": 1, "disagree": 0}, "mean_difference": -0.41, "mean_absolute_difference_as_percent_of_the_mean_size": 10.6, "mean_absolute_difference_in_changes_between_members_as_percent_of_their_mean_size": 6.5}, "RPBE against r²SCAN+rVV10": {"on_each_member's_sign": {"agree": 2, "disagree": 0}, "on_each_pair's_order": {"agree": 1, "disagree": 0}, "mean_difference": -0.735, "mean_absolute_difference_as_percent_of_the_mean_size": 19.0, "mean_absolute_difference_in_changes_between_members_as_percent_of_their_mean_size": 25.3}}}]}